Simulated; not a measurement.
{"series": "Wet etching of Si(OH)₃–OSiH₃ by H₃O⁺ (hydrolysis)", "what_changes": "the number of explicit waters", "about": "These values are gathered from the members' own records, and the series may have further members that aren't given here. A pair of members is compared in the methods that have both. The methods disagree on it if two put it in opposite orders, each by more than any stated margin, and it's otherwise too close to tell if one is within that margin. Signs are counted likewise. A percentage is null where the mean size is within the margin. Agreement between methods doesn't show that they're right.", "quantities": [{"quantity": "the free-energy barrier at 25 °C, in kJ/mol, as the largest rise from the separate reactants, their complex or an intermediate", "methods_and_checks": ["Each cluster is a free molecule, whose name gives the bond that breaks after a dash, or as atoms 1 and 2 of its SMILES, and one step's rate isn't a film's etch rate. The functionals' values are def2-TZVPD single points by PySCF 2.15.1, in SMD water unless another continuum is named, on B3LYP-D4's structures, which a learned potential proposed, and with B3LYP-D4's vibrations. Any CCSD(T) is Psi4 1.11's DLPNO, with MP2's correction to the basis limit and ωB97M-V's solvation. The separate reactants are the cluster alone, and the etchant with its waters, each at 1 mol/L but for water, which is pure. Every method's barrier is along the path whose top is the lowest found by ωB97M-V, though it may start from a minimum beside that path, and every method's highest free energy is on that same path, which needn't be the lowest by the other methods. These calculations missed their check against measurements. ωB97M-V's barriers are 13 kJ/mol (17%) off on average for molecules in water, and order 49 of 53 clearly different pairs rightly, but its differences are about as far off as the measured ones are large. Against films' etch rates it's 27 kJ/mol (30%) off for Si, Ge and their compounds, and 44 (54%) too low for metals' oxides. It orders only 24 of 35 clear pairs of films rightly, and wrongly makes nitride faster than silica in dilute HF, and Ge slower than Si in H₂O₂.", {"for": ["no further water molecules", "1 further water molecule"], "about": "The continuum alone hydrates a small ion too weakly, so with few waters the separate reactants lie too high, by tens of kJ/mol where there are none, and the levels above them are too low. The barrier can still be much higher, with so little water to carry a proton or hydrate the group that leaves."}, "Water's own path also runs in such a bath, so a barrier above water's doesn't mean that this etchant slows the step.", {"for": ["2 further water molecules", "3 further water molecules", "4 further water molecules", "6 further water molecules"], "about": "H₃O⁺ has to stay beside the bond, and one of its own few waters attacks, so its barrier is probably higher than in a bath. "}], "members": [{"member": "no further water molecules", "note": "Associative.", "ωB97M-V": 76.2, "PBE0-D3(BJ)": 81.4, "r²SCAN-D4": 81.7, "LC-ωPBE-D3(BJ)": 78.4, "CCSD(T)": 79.7, "ωB97M-V in C-PCM": 56.5}, {"member": "1 further water molecule", "note": "Associative.", "ωB97M-V": 75.3, "PBE0-D3(BJ)": 80.1, "r²SCAN-D4": 80.0, "LC-ωPBE-D3(BJ)": 78.2, "CCSD(T)": 79.4, "ωB97M-V in C-PCM": 66.6}, {"member": "2 further water molecules", "note": "Associative.", "PBE0-D3(BJ)": 82.0, "r²SCAN-D4": 79.3, "LC-ωPBE-D3(BJ)": 82.0, "CCSD(T)": 85.8, "ωB97M-V in C-PCM": 75.4}, {"member": "3 further water molecules", "note": "Associative.", "PBE0-D3(BJ)": 86.2, "r²SCAN-D4": 81.3, "LC-ωPBE-D3(BJ)": 86.9, "CCSD(T)": 91.8, "ωB97M-V in C-PCM": 84.5}, {"member": "4 further water molecules", "note": "Associative.", "PBE0-D3(BJ)": 81.3, "r²SCAN-D4": 76.7, "LC-ωPBE-D3(BJ)": 82.1, "ωB97M-V in C-PCM": 83.3}, {"member": "6 further water molecules", "note": "Associative.", "PBE0-D3(BJ)": 75.1, "r²SCAN-D4": 67.3, "LC-ωPBE-D3(BJ)": 77.9, "ωB97M-V in C-PCM": 79.4}]}, {"quantity": "the path's highest free energy above the separate reactants at 25 °C, in kJ/mol", "methods_and_checks": ["Each cluster is a free molecule, whose name gives the bond that breaks after a dash, or as atoms 1 and 2 of its SMILES, and one step's rate isn't a film's etch rate. The functionals' values are def2-TZVPD single points by PySCF 2.15.1, in SMD water unless another continuum is named, on B3LYP-D4's structures, which a learned potential proposed, and with B3LYP-D4's vibrations. Any CCSD(T) is Psi4 1.11's DLPNO, with MP2's correction to the basis limit and ωB97M-V's solvation. The separate reactants are the cluster alone, and the etchant with its waters, each at 1 mol/L but for water, which is pure. Every method's barrier is along the path whose top is the lowest found by ωB97M-V, though it may start from a minimum beside that path, and every method's highest free energy is on that same path, which needn't be the lowest by the other methods. These calculations missed their check against measurements. ωB97M-V's barriers are 13 kJ/mol (17%) off on average for molecules in water, and order 49 of 53 clearly different pairs rightly, but its differences are about as far off as the measured ones are large. Against films' etch rates it's 27 kJ/mol (30%) off for Si, Ge and their compounds, and 44 (54%) too low for metals' oxides. It orders only 24 of 35 clear pairs of films rightly, and wrongly makes nitride faster than silica in dilute HF, and Ge slower than Si in H₂O₂.", {"for": ["no further water molecules", "1 further water molecule"], "about": "The continuum alone hydrates a small ion too weakly, so with few waters the separate reactants lie too high, by tens of kJ/mol where there are none, and the levels above them are too low. The barrier can still be much higher, with so little water to carry a proton or hydrate the group that leaves."}, "Water's own path also runs in such a bath, so a barrier above water's doesn't mean that this etchant slows the step.", {"for": ["2 further water molecules", "3 further water molecules", "4 further water molecules", "6 further water molecules"], "about": "H₃O⁺ has to stay beside the bond, and one of its own few waters attacks, so its barrier is probably higher than in a bath. "}], "members": [{"member": "no further water molecules", "ωB97M-V": 76.2, "PBE0-D3(BJ)": 76.5, "r²SCAN-D4": 79.7, "LC-ωPBE-D3(BJ)": 77.9, "CCSD(T)": 79.7, "ωB97M-V in C-PCM": 51.3}, {"member": "1 further water molecule", "ωB97M-V": 75.3, "PBE0-D3(BJ)": 80.1, "r²SCAN-D4": 80.0, "LC-ωPBE-D3(BJ)": 78.2, "CCSD(T)": 79.4, "ωB97M-V in C-PCM": 66.6}, {"member": "2 further water molecules", "PBE0-D3(BJ)": 82.0, "r²SCAN-D4": 79.3, "LC-ωPBE-D3(BJ)": 82.0, "CCSD(T)": 85.8, "ωB97M-V in C-PCM": 75.4}, {"member": "3 further water molecules", "PBE0-D3(BJ)": 86.2, "r²SCAN-D4": 81.3, "LC-ωPBE-D3(BJ)": 86.9, "CCSD(T)": 91.8, "ωB97M-V in C-PCM": 84.5}, {"member": "4 further water molecules", "PBE0-D3(BJ)": 81.3, "r²SCAN-D4": 76.7, "LC-ωPBE-D3(BJ)": 82.1, "ωB97M-V in C-PCM": 83.3}, {"member": "6 further water molecules", "PBE0-D3(BJ)": 75.1, "r²SCAN-D4": 67.3, "LC-ωPBE-D3(BJ)": 77.9, "ωB97M-V in C-PCM": 79.4}]}]}